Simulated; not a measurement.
{"material": "Fm-3m CaO(100) on Pnma Ca₂GeO₄(100)", "family": "junctions of semiconductors and insulators", "design": {"substrate": "Ca2GeO4", "film": "CaO", "fit": 1}, "method": "One abrupt interface between two stoichiometric slabs in vacuum, at 0 K, with the film strained to the substrate. Indices are on the axes of each space group's standard setting. Each crystal was relaxed beforehand in r²SCAN+rVV10 in VASP. The learned potential PET-MAD ranked its faces and endings, and with D3 chose the arrangement, and but for magnetic metals and some other magnets set the film's thinning and inner displacements and each slab's far face, which DFT holds as they are. r²SCAN+rVV10 in our DFT code (PAW, 480 eV, dipole correction) relaxed up to 6 Å on each side of the interface, and the same atoms of each slab alone, for up to three pairs of endings. The values are those of the pair with the highest work of separation less the cost of its two cuts, which is the potential's less what the bare slabs gain in DFT. Band edges are those of the unstrained bulk crystals in HSE06, plus any spin–orbit shift from r²SCAN in VASP, lined up by the atoms' potentials in each slab's middle, and followed to the interface along any field there.", "check_against_measurements": {"summary": "The valence offsets were compared with published measurements on 103 pairs, whatever face was measured, and the conduction offsets on 40, many of them derived from measured gaps. They were 0.91 and 0.93 eV off (root mean square). Half of the valence offsets were within 0.38 eV, but 19 missed by over 1 eV, and the worst by 3.9 eV. Sorted afterwards, those with a face that is said to be made neutral by a partly filled plane, or with a warning of a field, did no better than predicting no change, and those with a gap of over 6 eV were about 1.2 eV off. The work and the dipole are unchecked. About a fifth of the library was added after this comparison: most of its magnets, ordered alloys and semimetals, every crystal of over 24 atoms, and those with Pr, Nd or a noble gas.", "properties": {"valence offset": {"bar": "missed, with a mean error in a change of 0.92 eV, against a bar of 0.35 and 1.76 for predicting no change", "least_change_taken_as_resolved": "0.95 eV"}, "conduction offset": {"bar": "missed, with a mean error in a change of 0.70 eV, against a bar of 0.35 and 1.42 for predicting no change", "least_change_taken_as_resolved": "0.95 eV"}}}, "known_limit": "Our DFT code often warns that a k-mesh, which is shifted off Γ, lacks the crystal's symmetry. For 107 bulk crystals with that warning, the HSE06 gaps were within 0.1 eV of VASP's. Its effect on the slabs is untested.", "warnings": ["Only those faces of Ca₂GeO₄ that have small cells were tried, so it may have one of lower energy.", "Nothing tests how far the two crystals would react in time, or whether this interface could be grown. Other faces, endings or oxygen contents can give very different values."], "substrate": {"formula": "Ca2GeO4", "space_group": "Pnma", "lattice_lengths_A": [11.354, 6.769, 5.237], "face": "(100)", "cells_in_the_ending": 1, "outer_planes_before_relaxing": "Ca, O₂ at 0.6 Å, GeO at 1.4 Å, O at 2.0 Å", "on_the_relaxed_bare_face": "each element's outermost atom lies at a depth of 0.0 Å for Ca, 0.4 Å for O and 1.1 Å for Ge", "hse06_gap_eV": 5.45, "r2scan_rvv10_gap_without_spin_orbit_coupling_eV": 4.23, "spin_orbit_coupling_included": true, "bare_ionisation_energy_eV": 5.59, "bare_electron_affinity_eV": 0.13}, "film": {"formula": "CaO", "space_group": "Fm-3m", "lattice_lengths_A": [4.793, 4.793, 4.793], "face": "(100)", "cells_in_the_ending": 1, "outer_planes_before_relaxing": "CaO, CaO at 2.4 Å", "on_the_relaxed_bare_face": "each element's outermost atom lies at a depth of 0.0 Å for Ca and 0.0 Å for O", "note": "The lattice lengths are the unstrained crystal's, and the bare levels the strained film's.", "hse06_gap_eV": 5.31, "r2scan_rvv10_gap_without_spin_orbit_coupling_eV": 4.16, "spin_orbit_coupling_included": false, "bare_ionisation_energy_eV": 5.32, "bare_electron_affinity_eV": 0.01}, "fit": "6 cells of CaO(100) on 2 of Ca₂GeO₄(100), with [011] along [010], in 70.9 Å² and 208 atoms; the film is strained by +3.0% and −0.1% in the plane and −0.5% along its normal", "values": {"valence_offset_eV": 1.05, "conduction_offset_eV": 0.91, "work_of_separation_J_per_m2": 0.96, "shortest_distance_across_A": 2.2, "interface_dipole_eV": 0.78, "alignment": "staggered (type II), with the lower conduction edge in Ca₂GeO₄ and the higher valence edge in CaO"}, "standard_errors": {}, "definitions": {"valence_offset_eV": "The film's valence edge less the substrate's.", "conduction_offset_eV": "The film's conduction edge less the substrate's.", "work_of_separation_J_per_m2": "The energy to part the interface into two relaxed slabs, with the film still strained.", "shortest_distance_across_A": "The shortest distance between an atom of the substrate and one of the film.", "interface_dipole_eV": "How far joining raises the film's levels against the substrate's, from where a common vacuum level puts them."}, "search": ["the learned potential PET-MAD, with D3's dispersion, relaxed 32 placings, and has a work of separation of 1.06 J/m² for this one", "Ca₂GeO₄ ends, before relaxing and in one cell of its face, in Ca, O₂ at 0.6 Å, GeO at 1.4 Å, O at 2.0 Å", "CaO ends, before relaxing and in one cell of its face, in CaO, CaO at 2.4 Å"], "other_endings": [], "bonding": "shortest distance across 2.20 Å (O–Ca, the film's atom first); contacts within 1.17 times their covalent radii and 0.7 Å of both atoms' shortest: O–Ca 2.8 per nm² at 2.20–2.25 Å, Ca–O 5.6 per nm² at 2.49–2.51 Å", "structure": {"cell_A": [[0.0, 6.769, 0.0], [-10.474, 0.0, 0.0], [0.0, 0.0, 53.76]], "symbols": "Ca O O Ge O O Ca Ca O O Ge O O Ca Ca O O Ge O O Ca Ca O O Ge O O Ca Ca O O Ge O O Ca Ca O O Ge O O Ca Ca O O Ge O O Ca Ca O O Ge O O Ca Ca O O Ge O O Ca Ca O O Ge O O Ca Ca O O Ge O O Ca Ca O O Ge O O Ca Ca O O Ge O O Ca Ca O O Ge O O Ca Ca O O Ge O O Ca Ca O O Ge O O Ca Ca O Ca O Ca O Ca O Ca O Ca O Ca O Ca O Ca O Ca O Ca O Ca O Ca O Ca O Ca O Ca O Ca O Ca O Ca O Ca O Ca O Ca O Ca O Ca O Ca O Ca O Ca O Ca O Ca O Ca O Ca O Ca O Ca O Ca O Ca O Ca O Ca O Ca O Ca O Ca O Ca O Ca O Ca O Ca O Ca O Ca O Ca O Ca O", "substrate_atoms": 112, "positions_from_the_learned_potential_A": [[-2.45, 1.69, 6.84], [-1.52, 3.6, 7.22], [-1.52, 6.56, 7.22], [-2.18, 5.08, 7.93], [-3.9, 5.08, 8.12], [-3.75, 1.69, 8.53], [-5.19, 6.72, 9.03], [-5.19, 3.43, 9.03], [-1.42, 5.07, 9.55], [-1.23, 1.69, 10.04], [-2.97, 1.69, 10.16], [-3.74, 3.08, 10.91], [-3.73, 0.3, 10.91], [-2.64, 5.08, 11.49], [-0.04, 1.69, 12.17], [-1.13, 3.68, 12.82], [-1.13, 6.48, 12.82], [-0.36, 5.08, 13.59], [-3.85, 5.08, 13.62], [-4.13, 1.69, 14.15], [-2.62, 0.0, 14.68], [-2.62, 3.38, 14.68], [-1.11, 5.08, 15.21], [-1.39, 1.69, 15.73], [-4.88, 1.69, 15.77], [-4.11, 3.09, 16.54], [-4.11, 0.29, 16.54], [-5.2, 5.08, 17.18], [-2.58, 1.69, 17.85], [-1.49, 3.68, 18.49], [-1.49, 6.48, 18.49], [-2.26, 5.08, 19.26], [-4.0, 5.08, 19.3], [-3.73, 1.69, 19.83], [-5.24, 0.0, 20.36], [-5.24, 3.38, 20.36], [-1.51, 5.08, 20.88], [-1.23, 1.69, 21.41], [-2.98, 1.69, 21.45], [-3.75, 3.09, 22.22], [-3.75, 0.29, 22.22], [-2.66, 5.08, 22.86], [-10.43, 1.69, 23.56], [-1.06, 3.69, 24.03], [-1.06, 6.46, 24.03], [-0.32, 5.08, 24.82], [-3.9, 5.08, 24.97], [-4.18, 1.69, 25.55], [-2.59, 0.07, 25.81], [-2.59, 3.32, 25.81], [-1.26, 5.08, 26.35], [-1.28, 1.69, 26.6], [-4.65, 1.69, 27.29], [-3.79, 3.13, 27.87], [-3.79, 0.25, 27.87], [-4.73, 5.08, 28.03], [-7.68, 1.69, 6.84], [-6.76, 3.6, 7.22], [-6.76, 6.56, 7.22], [-7.42, 5.08, 7.93], [-9.14, 5.08, 8.12], [-8.99, 1.69, 8.53], [-10.43, 6.72, 9.03], [-10.43, 3.43, 9.03], [-6.66, 5.07, 9.55], [-6.47, 1.69, 10.04], [-8.2, 1.69, 10.16], [-8.97, 3.08, 10.91], [-8.97, 0.3, 10.91], [-7.88, 5.08, 11.49], [-5.28, 1.69, 12.17], [-6.37, 3.68, 12.82], [-6.37, 6.48, 12.82], [-5.6, 5.08, 13.59], [-9.09, 5.08, 13.62], [-9.36, 1.69, 14.15], [-7.86, 0.0, 14.68], [-7.86, 3.38, 14.68], [-6.35, 5.08, 15.21], [-6.62, 1.69, 15.73], [-10.11, 1.69, 15.77], [-9.34, 3.09, 16.54], [-9.34, 0.29, 16.54], [-10.43, 5.08, 17.18], [-7.81, 1.69, 17.85], [-6.72, 3.68, 18.49], [-6.72, 6.48, 18.49], [-7.5, 5.08, 19.26], [-9.24, 5.08, 19.3], [-8.97, 1.69, 19.83], [0.0, 0.0, 20.36], [0.0, 3.38, 20.36], [-6.74, 5.08, 20.88], [-6.47, 1.69, 21.41], [-8.22, 1.69, 21.45], [-8.99, 3.09, 22.22], [-8.99, 0.29, 22.22], [-7.9, 5.08, 22.86], [-5.3, 1.69, 23.53], [-6.41, 3.66, 24.19], [-6.41, 6.49, 24.19], [-5.64, 5.08, 24.89], [-9.07, 5.08, 25.1], [-9.15, 1.69, 25.55], [-7.77, 0.04, 26.2], [-7.77, 3.35, 26.2], [-6.33, 5.08, 26.55], [-6.39, 1.7, 27.37], [-10.11, 1.69, 27.07], [-9.52, 3.14, 27.89], [-9.52, 0.24, 27.89], [-0.1, 5.08, 28.12], [-4.63, 1.69, 46.92], [-6.38, 6.77, 46.9], [-6.38, 6.77, 44.58], [-4.63, 1.69, 44.57], [-4.63, 1.69, 42.2], [-6.38, 6.77, 42.2], [-6.38, 6.77, 39.82], [-4.63, 1.69, 39.82], [-4.63, 1.69, 37.43], [-6.38, 6.77, 37.43], [-6.38, 6.77, 35.05], [-4.63, 1.69, 35.05], [-4.62, 1.69, 32.68], [-6.38, 6.75, 32.69], [-6.44, 0.07, 30.36], [-4.69, 1.69, 30.44], [-1.14, 1.69, 46.92], [-2.89, 6.77, 46.9], [-2.89, 6.77, 44.58], [-1.14, 1.69, 44.57], [-1.14, 1.69, 42.2], [-2.89, 6.77, 42.2], [-2.89, 6.77, 39.82], [-1.14, 1.69, 39.82], [-1.14, 1.69, 37.43], [-2.89, 6.77, 37.43], [-2.89, 6.77, 35.05], [-1.14, 1.69, 35.05], [-1.16, 1.69, 32.67], [-2.88, 6.75, 32.64], [-2.89, 0.1, 30.19], [-1.14, 1.69, 30.39], [-8.12, 1.69, 46.92], [-9.87, 6.77, 46.9], [-9.87, 6.77, 44.58], [-8.13, 1.69, 44.57], [-8.12, 1.69, 42.2], [-9.87, 6.77, 42.2], [-9.87, 6.77, 39.82], [-8.12, 1.69, 39.82], [-8.12, 1.69, 37.43], [-9.87, 6.77, 37.43], [-9.87, 6.77, 35.05], [-8.12, 1.69, 35.05], [-8.12, 1.69, 32.76], [-9.88, 6.76, 32.69], [-9.77, 0.12, 30.34], [-8.09, 1.69, 30.53], [-4.63, 5.07, 46.92], [-6.38, 3.38, 46.9], [-6.38, 3.38, 44.58], [-4.63, 5.08, 44.57], [-4.63, 5.08, 42.2], [-6.38, 3.38, 42.2], [-6.38, 3.38, 39.82], [-4.63, 5.08, 39.82], [-4.63, 5.08, 37.43], [-6.38, 3.38, 37.43], [-6.38, 3.38, 35.05], [-4.63, 5.08, 35.05], [-4.62, 5.07, 32.63], [-6.38, 3.4, 32.69], [-6.44, 3.3, 30.36], [-4.73, 5.08, 30.24], [-1.14, 5.07, 46.92], [-2.89, 3.38, 46.9], [-2.89, 3.38, 44.58], [-1.14, 5.08, 44.57], [-1.14, 5.08, 42.2], [-2.89, 3.38, 42.2], [-2.89, 3.38, 39.82], [-1.14, 5.08, 39.82], [-1.14, 5.08, 37.43], [-2.89, 3.38, 37.43], [-2.89, 3.38, 35.05], [-1.14, 5.08, 35.05], [-1.15, 5.07, 32.6], [-2.88, 3.4, 32.64], [-2.89, 3.27, 30.18], [-1.13, 5.08, 30.12], [-8.12, 5.07, 46.92], [-9.87, 3.38, 46.9], [-9.87, 3.38, 44.58], [-8.13, 5.08, 44.57], [-8.12, 5.08, 42.2], [-9.87, 3.38, 42.2], [-9.87, 3.38, 39.82], [-8.12, 5.08, 39.82], [-8.12, 5.08, 37.43], [-9.87, 3.38, 37.43], [-9.87, 3.38, 35.05], [-8.12, 5.08, 35.05], [-8.13, 5.07, 32.67], [-9.88, 3.39, 32.69], [-9.77, 3.26, 30.34], [-8.15, 5.07, 30.33]], "relaxed_positions_A": [[-2.45, 1.69, 6.84], [-1.52, 3.6, 7.22], [-1.52, 6.56, 7.22], [-2.18, 5.08, 7.93], [-3.9, 5.08, 8.12], [-3.75, 1.69, 8.53], [-5.19, 6.72, 9.03], [-5.19, 3.43, 9.03], [-1.42, 5.07, 9.55], [-1.23, 1.69, 10.04], [-2.97, 1.69, 10.16], [-3.74, 3.08, 10.91], [-3.73, 0.3, 10.91], [-2.64, 5.08, 11.49], [-0.04, 1.69, 12.17], [-1.13, 3.68, 12.82], [-1.13, 6.48, 12.82], [-0.36, 5.08, 13.59], [-3.85, 5.08, 13.62], [-4.13, 1.69, 14.15], [-2.62, 0.0, 14.68], [-2.62, 3.38, 14.68], [-1.11, 5.08, 15.21], [-1.39, 1.69, 15.73], [-4.88, 1.69, 15.77], [-4.11, 3.09, 16.54], [-4.11, 0.29, 16.54], [-5.2, 5.08, 17.18], [-2.58, 1.69, 17.85], [-1.49, 3.68, 18.49], [-1.49, 6.48, 18.49], [-2.26, 5.08, 19.26], [-4.0, 5.08, 19.3], [-3.73, 1.69, 19.83], [-5.24, 0.0, 20.36], [-5.24, 3.38, 20.36], [-1.51, 5.08, 20.88], [-1.23, 1.69, 21.41], [-2.98, 1.69, 21.45], [-3.75, 3.09, 22.22], [-3.75, 0.29, 22.22], [-2.66, 5.08, 22.86], [-10.42, 1.69, 23.58], [-1.05, 3.69, 24.01], [-1.05, 6.46, 24.01], [-0.31, 5.08, 24.82], [-3.9, 5.08, 24.96], [-4.17, 1.69, 25.53], [-2.58, 0.07, 25.8], [-2.58, 3.32, 25.8], [-1.26, 5.08, 26.34], [-1.26, 1.69, 26.54], [-4.63, 1.69, 27.28], [-3.77, 3.13, 27.85], [-3.77, 0.26, 27.85], [-4.71, 5.08, 28.03], [-7.68, 1.69, 6.84], [-6.76, 3.6, 7.22], [-6.76, 6.56, 7.22], [-7.42, 5.08, 7.93], [-9.14, 5.08, 8.12], [-8.99, 1.69, 8.53], [-10.43, 6.72, 9.03], [-10.43, 3.43, 9.03], [-6.66, 5.07, 9.55], [-6.47, 1.69, 10.04], [-8.2, 1.69, 10.16], [-8.97, 3.08, 10.91], [-8.97, 0.3, 10.91], [-7.88, 5.08, 11.49], [-5.28, 1.69, 12.17], [-6.37, 3.68, 12.82], [-6.37, 6.48, 12.82], [-5.6, 5.08, 13.59], [-9.09, 5.08, 13.62], [-9.36, 1.69, 14.15], [-7.86, 0.0, 14.68], [-7.86, 3.38, 14.68], [-6.35, 5.08, 15.21], [-6.62, 1.69, 15.73], [-10.11, 1.69, 15.77], [-9.34, 3.09, 16.54], [-9.34, 0.29, 16.54], [-10.43, 5.08, 17.18], [-7.81, 1.69, 17.85], [-6.72, 3.68, 18.49], [-6.72, 6.48, 18.49], [-7.5, 5.08, 19.26], [-9.24, 5.08, 19.3], [-8.97, 1.69, 19.83], [0.0, 0.0, 20.36], [0.0, 3.38, 20.36], [-6.74, 5.08, 20.88], [-6.47, 1.69, 21.41], [-8.22, 1.69, 21.45], [-8.99, 3.09, 22.22], [-8.99, 0.29, 22.22], [-7.9, 5.08, 22.86], [-5.31, 1.69, 23.54], [-6.41, 3.67, 24.18], [-6.41, 6.49, 24.18], [-5.64, 5.08, 24.89], [-9.07, 5.08, 25.09], [-9.12, 1.69, 25.53], [-7.76, 0.04, 26.21], [-7.76, 3.35, 26.21], [-6.32, 5.08, 26.55], [-6.38, 1.69, 27.35], [-10.1, 1.69, 27.05], [-9.52, 3.14, 27.87], [-9.52, 0.24, 27.87], [-0.09, 5.08, 28.11], [-4.64, 1.69, 46.92], [-6.39, 6.77, 46.89], [-6.39, 6.77, 44.58], [-4.65, 1.69, 44.57], [-4.65, 1.69, 42.2], [-6.39, 6.77, 42.2], [-6.39, 6.77, 39.81], [-4.65, 1.69, 39.81], [-4.65, 1.69, 37.43], [-6.39, 6.77, 37.43], [-6.39, 6.77, 35.04], [-4.65, 1.69, 35.04], [-4.63, 1.69, 32.68], [-6.39, 6.75, 32.67], [-6.45, 0.07, 30.36], [-4.7, 1.69, 30.42], [-1.15, 1.69, 46.92], [-2.9, 6.77, 46.89], [-2.9, 6.77, 44.58], [-1.16, 1.69, 44.57], [-1.15, 1.69, 42.2], [-2.9, 6.77, 42.2], [-2.9, 6.77, 39.81], [-1.15, 1.69, 39.81], [-1.15, 1.69, 37.43], [-2.9, 6.77, 37.43], [-2.9, 6.77, 35.04], [-1.15, 1.69, 35.04], [-1.17, 1.69, 32.67], [-2.9, 6.75, 32.62], [-2.9, 0.1, 30.2], [-1.14, 1.69, 30.38], [-8.14, 1.69, 46.92], [-9.88, 6.77, 46.89], [-9.88, 6.77, 44.58], [-8.14, 1.69, 44.57], [-8.14, 1.69, 42.2], [-9.88, 6.77, 42.2], [-9.88, 6.77, 39.81], [-8.14, 1.69, 39.81], [-8.14, 1.69, 37.43], [-9.88, 6.77, 37.43], [-9.88, 6.77, 35.04], [-8.14, 1.69, 35.04], [-8.13, 1.69, 32.76], [-9.89, 6.76, 32.67], [-9.78, 0.12, 30.34], [-8.1, 1.69, 30.52], [-4.64, 5.07, 46.92], [-6.39, 3.38, 46.89], [-6.39, 3.38, 44.58], [-4.65, 5.08, 44.57], [-4.65, 5.08, 42.2], [-6.39, 3.38, 42.2], [-6.39, 3.38, 39.81], [-4.65, 5.08, 39.81], [-4.65, 5.08, 37.43], [-6.39, 3.38, 37.43], [-6.39, 3.38, 35.04], [-4.65, 5.08, 35.04], [-4.63, 5.08, 32.64], [-6.39, 3.4, 32.67], [-6.45, 3.31, 30.36], [-4.74, 5.08, 30.23], [-1.15, 5.07, 46.92], [-2.9, 3.38, 46.89], [-2.9, 3.38, 44.58], [-1.16, 5.08, 44.57], [-1.15, 5.08, 42.2], [-2.9, 3.38, 42.2], [-2.9, 3.38, 39.81], [-1.15, 5.08, 39.81], [-1.15, 5.08, 37.43], [-2.9, 3.38, 37.43], [-2.9, 3.38, 35.04], [-1.15, 5.08, 35.04], [-1.16, 5.08, 32.61], [-2.9, 3.4, 32.62], [-2.9, 3.28, 30.2], [-1.14, 5.08, 30.11], [-8.14, 5.07, 46.92], [-9.88, 3.38, 46.89], [-9.88, 3.38, 44.58], [-8.14, 5.08, 44.57], [-8.14, 5.08, 42.2], [-9.88, 3.38, 42.2], [-9.88, 3.38, 39.81], [-8.14, 5.08, 39.81], [-8.14, 5.08, 37.43], [-9.88, 3.38, 37.43], [-9.88, 3.38, 35.04], [-8.14, 5.08, 35.04], [-8.15, 5.08, 32.67], [-9.89, 3.39, 32.67], [-9.78, 3.26, 30.34], [-8.17, 5.08, 30.32]], "largest_force_eV_per_A": 0.053}, "run_times": ["structure search with the learned potential PET-MAD and D3 (208 atoms): 360 s on 16 vCPUs (AMD EPYC).", "r²SCAN+rVV10 potentials and edges of a bulk crystal in our DFT code, 2 runs (2 to 28 atoms): 4 to 8 s each on 16 vCPUs (AMD EPYC).", "HSE06 band edges of a bulk crystal in our DFT code (28 atoms): 22 s on 60 vCPUs (AMD EPYC).", "HSE06 band edges of a bulk crystal in our DFT code (2 atoms): 9 s on 16 vCPUs (AMD EPYC).", "r²SCAN+rVV10 relaxation of a slab in our DFT code, 3 runs (96 to 208 atoms): 99 to 1,048 s each on 16 vCPUs (AMD EPYC, Intel Xeon).", "r²SCAN+rVV10 single point of a slab in our DFT code, 3 runs (96 to 208 atoms): 29 to 269 s each on 16 vCPUs (AMD EPYC)."]}